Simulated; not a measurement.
{"step": "Al(C2H5)2Cl* → Al(C2H5)2* + Cl*", "face": "η₂-CuAl(001)", "method": "r²SCAN+rVV10 single points in two plane-wave PAW programs, our DFT code and VASP 6.6.1 (at 600 eV, mostly on its GW or hard potentials, with real-space projectors and from a rough start in RPBE), on a saddle and the minima on its two sides, as rev-vdW-DF2 made them from a learned potential's path. They share the slab of 115 atoms, the k-mesh and the smearing. Both values are without spin, so that they can be compared. rev-vdW-DF2 found no moment at the saddle, though r²SCAN may have a lower, magnetic state. The minima needn't be the lowest states of the reactants and products, and a star marks what is adsorbed. This tests the programs, and says nothing of the functional's own error.", "bonded": {"before": "Al to 2 Al and 1 Cu; C to 1 Al; Cl to 1 Al", "top": "Al to 2 Al and 2 Cu; C to 1 Al; Cl to 1 Al", "after": "Al to 2 Al and 1 Cu; C to 1 Al; Cl to 1 Al"}, "top_above_the_minimum_before_it_eV": {"our DFT code": 0.551, "VASP": 0.545, "difference": "0.006 eV, 1.1% of their mean size"}, "top_above_the_minimum_after_it_eV": {"our DFT code": 0.033, "VASP": 0.031, "difference": "0.002 eV, of values near zero"}, "run_times": ["r²SCAN+rVV10 single point on a slab in our DFT code, with a search for lower electronic states, 3 runs (131 atoms): 512 to 630 s each on 16 vCPUs (AMD EPYC 9755)."]}